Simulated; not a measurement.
{"formula": "Ra2Cu3O4Cl2", "space_group": "I4/mmm", "property": "magnetic ground state among collinear orders", "method": {"name": "r²SCAN", "program": "dft", "known_error": "On oxides and halides that come out as metals without a U in our tests, it told rightly whether a magnet has a net moment or is an antiferromagnet in 25 of 44, and gave moments to 32 of 38 that have no magnetic order."}, "notes": ["The moments are spins alone, and a site's is that within a sphere whose radius is about 0.4 of its atom's shortest bond.", "A label such as Cu1 counts that element's sites, in the structure's order.", "The values with spin–orbit coupling rest on a further run, with no atom moved and the spins started along c. All the others leave it out.", "The polarisation is averaged over about 0.1 eV.", "Nearly all the compounds of Ra from which the hull is built are copies of like elements' compounds, so a missing competing phase is likelier than usual.", "Without a U, r²SCAN can turn an insulating oxide or halide with moments into a metal.", "r²SCAN can give a metal moments that are too large, or that the real one lacks, and can choose the wrong order."], "caution": "Some of these results are doubtful; see the notes after them.", "structure": {"cell": {"a": 5.515, "c": 15.076}, "sites": [["Ra", "4e", 0, 0, 0.3635], ["Cu", "2a", 0, 0, 0], ["Cu", "4c", 0, 0.5, 0], ["O", "8h", 0.2455, 0.2455, 0], ["Cl", "4d", 0, 0.5, 0.25]], "relaxed_in": "r²SCAN", "starting_structure": "a guess, made by putting other elements into another crystal's structure, with its cell estimated from like compounds, by learned potentials and a fit to DFT's volumes"}, "values": {"magnetic_order": "ferrimagnetic", "kind_of_order_is_decided_in_this_method": false, "net_moment_μB_per_formula_unit": 0.91, "magnetisation_T": 0.046, "site_moments_μB": {"Cu1": 0.59, "Cu2": [0.47, -0.47], "O": 0.07}, "spin_polarisation_at_fermi_level_percent": 50, "with_spin_orbit": {"sizes_of_spin_moments_μB": {"Cu": {"from": 0.48, "to": 0.61}}, "net_spin_moment_μB_per_formula_unit": 0.93}, "without_it_on_the_same_k_points": {"sizes_of_spin_moments_μB": {"Cu": {"from": 0.48, "to": 0.61}}, "net_spin_moment_μB_per_formula_unit": 0.94}, "list_of_orders": [{"order": "spins opposed in half of the Cu1–Cu2 pairs at 2.76 Å, all of the Cu2–Cu2 pairs at 3.90 Å and none at 7.55 Å", "energy_meV_per_magnetic_atom": -30}, {"order": "the ground state's order (spins opposed in half of the Cu1–Cu2 pairs at 2.76 Å, all of the Cu2–Cu2 pairs at 3.90 Å and all at 7.55 Å)", "energy_meV_per_magnetic_atom": -30}, {"order": "parallel spins (0.5 μB on only 1/3 of the Cu)", "energy_meV_per_magnetic_atom": 0}]}, "ground_state": {"method": "r²SCAN", "program": "dft", "energy_above_hull_meV_per_atom": 5}, "notes_on_the_results": {"notes": ["By their coarse meshes of k-points, the list's energies can be several meV off.", "The magnetic order is undecided, since the lowest states are too close to rank with confidence. One of them has opposed spins and no net moment, and the values are for another. Spins are opposed in half of the Cu1–Cu2 pairs at 2.76 Å and in all of the Cu2–Cu2 pairs at 3.90 Å. The pairs that O bridges at over 140° are Cu–O–Cu at 3.90 Å (178°), all opposed.", "This is the lowest state found from nine collinear starts. The list's distances and energies, per Cu, are from rougher runs with fewer k-points, on the structure relaxed from parallel spins. With the two compared states relaxed and with the full k-points, this state lies 37 meV per Cu below parallel spins. The list leaves out further states, from 0.0 up.", "It isn't a half-metal: the minority spin has a gap of 0.47 eV, but the Fermi level lies 0.12 eV above it."]}}